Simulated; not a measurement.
{"title": "Ordered monolayers of R–PO(OH)₂ (R = octadecyl) on bare RuAl(110)", "method": "Plane-wave PAW DFT in VASP 6.6.1, at 0 K with no vibrations. rev-vdW-DF2 relaxed the structures, and r²SCAN+rVV10, optB88-vdW and BEEF-vdW are single points on those. The three vdW-DFs use VASP's recommended PAW datasets at 500 eV, and r²SCAN+rVV10 harder ones at 600 eV. The single points have real-space projectors, a dipole correction and on a metal a finer mesh of k-points than the relaxations. Smearing is Gaussian, of 0.15 eV on a metal and otherwise 0.03, and energies are extrapolated to none. At each density, rigid molecules with extended chains were packed from random starts, the learned potential PET-MAD-S with D3 relaxed and varied the best of those, and DFT relaxed the lowest few. The free molecule is the lowest of up to four conformers, with its chain extended. Where a layer seemed to lie too high it had a further start, which was built from a like layer with another tail or on a like face, or came from a longer search on the potential.", "known_errors": "This kind of calculation missed our marks against measured monolayers, each of which was compared at its measured density, or else at the one with the lowest energy per molecule. For 33 layers the change of work function was off by 0.5 to 0.6 eV (69 to 87%, by the functional), mostly too negative, which is about as poor as guessing one value. Only 8 of those were measured from a clean face, and there rev-vdW-DF2 was off by 0.4 eV (56%). The tilts of 22 were off by 23° (109%), mostly too large. The thicknesses of 13 were off by 18%, and the densities of 18 by 19%, both mostly too small. The energies are unchecked. A second, harder search of 55 random layers found a packing over 0.1 eV lower for 3 of them, by up to 0.3 eV (16%). It moved their changes of work function, which depend strongly on the packing, by about 0.14 eV (12%) on average, and by up to 1.6 eV. Finer k-points moved 16 layers' energies by at most 0.02 eV (0.3% on average). The layer is a perfect crystal with at most three molecules in its cell, on a flat face. So small a cell can space the heads unevenly, which overstates a layer's crowding. A real layer has disordered chains, domains and pinholes, and may rebuild the face, as thiolates do on Cu, Ag and Au by binding adatoms. The search started from the stated form of the head, with acidic protons free to move, so another form may be lower. No barrier to forming the layer, or to its falling apart, was calculated. The energies leave out the entropy that a gas loses on binding, and any solvent, so they don't by themselves say which density forms. ", "face": {"name": "bare RuAl(110)", "made": "The slab was cut from the bulk crystal, with 4 atomic layers. The lowest 2 are held at the bulk's places. It keeps the lattice constants of r²SCAN+rVV10, and was relaxed again in each layer's own cell.", "caveat": "In r²SCAN+rVV10 this slab is slightly lower with weak magnetic moments, which may be an artefact of the functional."}, "molecule": {"formula": "C₁₈H₃₉O₃P", "smiles": "OP(=O)(O)CCCCCCCCCCCCCCCCCC", "R": "octadecyl"}, "equation": "R–PO(OH)₂ → RPO₃* + H₂", "notation": "* marks what is on the face, and a negative energy is downhill from the clean face and the gas. A tilt is from the face's normal, and the thickness runs from the clean face's highest atom to each molecule's highest, both other than H, and is averaged over the cell's molecules. The change of work function is that of the vacuum level over the face, against that under the slab.", "layers": [{"molecules_per_nm²": 3.99, "area_per_molecule_Å²": 25.1, "molecules_in_the_cell": 1, "k_points": "9×9", "energy_of_the_equation_per_molecule_eV": {"rev-vdW-DF2": -3.27, "r²SCAN+rVV10": -3.31, "optB88-vdW": -4.05, "BEEF-vdW": -2.51}, "energy_per_area_in_rev-vdW-DF2_eV_per_nm²": -13.1, "change_of_work_function_eV": {"rev-vdW-DF2": -1.33, "r²SCAN+rVV10": -1.31, "optB88-vdW": -1.28, "BEEF-vdW": -1.17}, "work_function_of_the_clean_slab_eV": {"rev-vdW-DF2": 4.98, "r²SCAN+rVV10": 4.81, "optB88-vdW": 4.92, "BEEF-vdW": 4.91}, "tilt_of_each_tail_degrees": [46], "thickness_Å": 18.9, "gauche_bonds_within_the_cell's_tails": 0, "each_molecule's_bonds_to_the_face_Å": ["O–Al 1.88, O–Al 1.93, O–Ru 2.19, O–Ru 2.37"], "packings_relaxed_with_the_potential": 80, "DFT's_other_packings_above_it_eV_per_molecule": [0.0, 0.14]}, {"molecules_per_nm²": 3.19, "area_per_molecule_Å²": 31.3, "molecules_in_the_cell": 2, "k_points": "4×8", "energy_of_the_equation_per_molecule_eV": {"rev-vdW-DF2": -4.04, "r²SCAN+rVV10": -4.12, "optB88-vdW": -4.94, "BEEF-vdW": -3.38}, "energy_per_area_in_rev-vdW-DF2_eV_per_nm²": -12.9, "change_of_work_function_eV": {"rev-vdW-DF2": -1.18, "r²SCAN+rVV10": -1.2, "optB88-vdW": -1.16, "BEEF-vdW": -1.1}, "work_function_of_the_clean_slab_eV": {"rev-vdW-DF2": 4.96, "r²SCAN+rVV10": 4.82, "optB88-vdW": 4.92, "BEEF-vdW": 4.91}, "tilt_of_each_tail_degrees": [56, 57], "thickness_Å": 16.1, "gauche_bonds_within_the_cell's_tails": 0, "each_molecule's_bonds_to_the_face_Å": ["O–Al 1.80, O–Al 1.80, O–Al 1.86", "O–Al 1.83, O–Al 1.84, O–Al 1.88, O–Ru 2.24"], "packings_relaxed_with_the_potential": 80, "DFT's_other_packings_above_it_eV_per_molecule": [0.82, 0.83], "doubts": ["Some of these results are doubtful; see the notes after them."], "notes_on_the_results": {"doubts": ["The molecules have pulled 1 Al a cell out of the face, so they may go on to etch it."]}}], "between_the_densities": {"molecules_per_nm²_with_the_lowest_energy_per_molecule": {"rev-vdW-DF2": 3.19, "r²SCAN+rVV10": 3.19, "optB88-vdW": 3.19, "BEEF-vdW": 3.19}, "one_density_is_within_0.05_eV_of_the_lowest_in_every_method": true, "energy_of_each_added_molecule_eV": {"from 3.19 to 3.99 per nm²": {"rev-vdW-DF2": -0.2, "r²SCAN+rVV10": -0.1, "optB88-vdW": -0.5, "BEEF-vdW": 1.0}}, "note": "An added molecule's energy is a small difference between two layers, which magnifies their errors several times."}, "structure_of_one_layer": {"molecules_per_nm²": 3.99, "cell_Å": [[-2.977, 4.21, 0.0], [-2.977, -4.21, 0.0], [0.0, 0.0, 54.0]], "atoms_Å": ["Ru -2.98 2.10 1.00 held", "Al -4.47 0.00 1.00 held", "Ru 0.00 0.00 3.10 held", "Al -1.49 -2.10 3.10 held", "Ru -2.99 -2.10 5.32", "Al -1.48 -0.02 5.10", "Ru -2.95 -0.03 7.13", "Al -1.45 2.12 7.68", "Ru -2.98 -2.10 1.00 held", "Al -1.49 0.00 1.00 held", "Ru -2.98 0.00 3.10 held", "Al -1.49 2.10 3.10 held", "Ru -2.95 2.10 5.30", "Al -4.48 0.01 5.15", "Ru -3.06 -4.23 7.19", "Al -1.45 -2.17 7.53", "O -4.08 -1.48 9.43", "P -4.63 -0.06 9.78", "O -6.11 0.07 9.37", "O -3.76 1.07 9.07", "C -4.36 0.23 11.53", "C -4.75 1.65 11.97", "C -4.12 2.00 13.32", "C -4.46 3.41 13.81", "C -3.73 3.80 15.09", "C -4.07 5.21 15.58", "C -3.31 5.60 16.85", "C -3.64 7.01 17.34", "C -2.88 7.41 18.60", "C -3.21 8.82 19.09", "C -2.45 9.21 20.35", "C -2.78 10.62 20.85", "C -2.01 11.01 22.11", "C -2.34 12.41 22.62", "C -1.58 12.78 23.89", "C -1.90 14.18 24.41", "C -1.16 14.53 25.70", "C -1.50 15.93 26.22", "H -3.27 0.07 11.67", "H -4.88 -0.55 12.11", "H -4.41 2.38 11.21", "H -5.85 1.73 12.02", "H -4.42 1.26 14.09", "H -3.02 1.91 13.23", "H -5.55 3.49 13.96", "H -4.21 4.14 13.01", "H -3.98 3.07 15.89", "H -2.64 3.71 14.93", "H -5.16 5.29 15.76", "H -3.84 5.93 14.77", "H -2.22 5.52 16.67", "H -3.54 4.87 17.65", "H -3.42 7.74 16.53", "H -4.73 7.09 17.52", "H -1.79 7.33 18.41", "H -3.10 6.68 19.40", "H -4.30 8.89 19.28", "H -3.00 9.54 18.28", "H -1.36 9.13 20.16", "H -2.67 8.48 21.16", "H -3.87 10.70 21.04", "H -2.56 11.35 20.05", "H -0.93 10.93 21.92", "H -2.23 10.27 22.91", "H -3.43 12.49 22.81", "H -2.12 13.15 21.82", "H -1.80 12.04 24.68", "H -0.49 12.70 23.70", "H -2.99 14.26 24.59", "H -1.67 14.93 23.63", "H -1.40 13.78 26.47", "H -0.07 14.45 25.52", "H -0.93 16.18 27.13", "H -1.27 16.70 25.46", "H -2.57 16.02 26.46"]}, "run_times": ["rev-vdW-DF2 relaxation of a molecule in VASP, with the learned potential PET-MAD-S choosing the steps, 3 runs (61 atoms): 573 to 789 s each on 32 vCPUs (AMD EPYC).", "single points of a molecule in VASP, in rev-vdW-DF2, optB88-vdW, BEEF-vdW (61 atoms): 480 s on 32 vCPUs (AMD EPYC).", "single points of a molecule in VASP, in r²SCAN+rVV10 (61 atoms): 666 s on 32 vCPUs (Intel Xeon).", "rev-vdW-DF2 relaxation of a molecule in VASP, with the learned potential PET-MAD-S choosing the steps (2 atoms): 160 s on 8 vCPUs (AMD EPYC).", "single points of a molecule in VASP, in rev-vdW-DF2, optB88-vdW, BEEF-vdW (2 atoms): 206 s on 8 vCPUs (AMD EPYC).", "single points of a molecule in VASP, in r²SCAN+rVV10 (2 atoms): 183 s on 8 vCPUs (AMD EPYC).", "search over packings with the learned potential PET-MAD-S and D3 (75 atoms): 392 s on 16 vCPUs (AMD EPYC).", "rev-vdW-DF2 relaxation in VASP, with the learned potential PET-MAD-S choosing the steps, 8 runs (75 to 158 atoms): 2,491 to 13,130 s each on 32 vCPUs (AMD EPYC, Intel Xeon).", "rev-vdW-DF2 relaxation in VASP, with the learned potential PET-MAD-S choosing the steps, 5 runs (16 to 40 atoms): 896 to 4,930 s each on 16 vCPUs (AMD EPYC, Intel Xeon).", "single points in VASP, in rev-vdW-DF2, optB88-vdW, BEEF-vdW, 2 runs (75 to 158 atoms): 2,302 to 6,647 s each on 32 vCPUs (AMD EPYC, Intel Xeon).", "single points in VASP, in r²SCAN+rVV10, 4 runs (16 to 158 atoms): 2,789 to 12,367 s each on 32 vCPUs (AMD EPYC).", "single points in VASP, in rev-vdW-DF2, with spin, 2 runs (75 to 158 atoms): 1,006 to 2,639 s each on 32 vCPUs (AMD EPYC).", "single points in VASP, in rev-vdW-DF2, optB88-vdW, BEEF-vdW, 2 runs (16 to 40 atoms): 1,561 to 3,605 s each on 16 vCPUs (AMD EPYC, Intel Xeon).", "search over packings with the learned potential PET-MAD-S and D3, 2 runs (158 atoms): 1,010 to 1,487 s each on 32 vCPUs (AMD EPYC, Intel Xeon)."]}